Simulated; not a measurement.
{"formula": "V14MoRh", "space_group": "P4/mmm", "property": "magnetic ground state among collinear orders", "method": {"name": "r²SCAN", "program": "dft", "known_error": "On metals of V to Ni other than oxides and halides in our tests, it told rightly whether a magnet has a net moment or is an antiferromagnet in 82 of 96, made strong magnets' net moments 14% too large on average, and gave moments to 13 of 22 that have no magnetic order. Its competing phases and elements may have used any of our builds. Put on one zero, their energies agreed within 0.13 meV per atom in nine of ten, but about one magnetic run in fifty ended in another state."}, "notes": ["The moments are spins alone, and a site's is that within a sphere whose radius is about 0.4 of its atom's shortest bond.", "A label such as V2 counts that element's sites, in the structure's order.", "Moments that are too large can reverse the polarisation's sign, as they do in iron.", "In our tests r²SCAN made most magnetic metals' net moments too large, a few by over half. A weak moment can be several times too large, and even a large one may not be real."], "caution": "Some of these results are doubtful; see the notes after them.", "values": {"magnetic_order": "ferromagnetic", "kind_of_order_is_decided_in_this_method": false, "net_moment_μB_per_formula_unit": 1.58, "magnetisation_T": 0.086, "site_moments_μB": {"V2": 0.25, "V3": 0.52, "V4": -0.09}, "spin_polarisation_at_fermi_level_percent": -18, "list_of_orders": [{"order": "parallel spins", "energy_meV_per_magnetic_atom": 0}, {"order": "spins opposed in all of the V3–V3 pairs at 6.01 Å (0.5 μB on only 2/11 of the V)", "energy_meV_per_magnetic_atom": 0.6}, {"order": "spins opposed in all of the V3–V5 pairs at 2.60 Å and none of the V3–V3 pairs at 6.01 Å", "energy_meV_per_magnetic_atom": 2.8}]}, "structure": {"cell": {"a": 5.974, "c": 5.992}, "sites": [["V", "1a", 0, 0, 0], ["V", "1c", 0.5, 0.5, 0], ["V", "2e", 0, 0.5, 0.5], ["V", "2f", 0, 0.5, 0], ["V", "8r", 0.2495, 0.2495, 0.2471], ["Mo", "1b", 0, 0, 0.5], ["Rh", "1d", 0.5, 0.5, 0.5]], "relaxed_in": "r²SCAN", "starting_structure": "a guess, made by putting other elements into another crystal's structure, and relaxing or resizing it with learned potentials"}, "ground_state": {"method": "r²SCAN", "program": "dft", "energy_above_hull_meV_per_atom": 10}, "notes_on_the_results": {"notes": ["By their coarse meshes of k-points, the list's energies can be several meV off.", "The polarisation is averaged over about 0.1 eV, and is negative since it favours the minority spin.", "The magnetic order is undecided, since the lowest states are too close to rank with confidence. One of them has opposed spins and no net moment, and the values are for another.", "No state is clearly lower than this one, of those found from 16 collinear starts. The list's distances and energies, per magnetic atom, are from rougher runs with fewer k-points, on the structure relaxed from parallel spins. With the two compared states relaxed and with the full k-points, the best other state lies 0.7 meV per magnetic atom lower. That is so slight that parallel spins are shown by convention. The list leaves out the state without moments, which lies at +10.4. The atoms that count as magnetic here are 1/7 of the V."]}}